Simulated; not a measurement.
{"formula": "Nb2VS4", "space_group": "C2/m", "property": "magnetic ground state among collinear orders", "method": {"name": "r²SCAN", "program": "dft", "known_error": "On metals of V to Ni other than oxides and halides in our tests, it told rightly whether a magnet has a net moment or is an antiferromagnet in 82 of 96, made strong magnets' net moments 14% too large on average, and gave moments to 13 of 22 that have no magnetic order. Its competing phases and elements may have used any of our builds. Put on one zero, their energies agreed within 0.13 meV per atom in nine of ten, but about one magnetic run in fifty ended in another state."}, "notes": ["The moments are spins alone, and a site's is that within a sphere whose radius is about 0.4 of its atom's shortest bond.", "Plain r²SCAN's moments in the antiferromagnetic metals that we tested were about right where the measured ones are large, but 1 to 2 μB too high where those are about 2 μB or less. Plain r²SCAN also gives moments, small or large, to many metals that have no magnetic order.", "Without a U, r²SCAN can turn an insulating sulfide or selenide with moments into a metal, as r²SCAN did GaV₄S₈ in our tests, though most such metals had no gap in HSE06 either."], "caution": "Some of these results are doubtful; see the notes after them.", "values": {"magnetic_order": "antiferromagnetic", "kind_of_order_is_decided_in_this_method": true, "net_moment_μB_per_formula_unit": 0.0, "site_moments_μB": {"Nb": [0.03, -0.03], "V": [1.94, -1.94]}, "list_of_orders": [{"order": "the ground state's order (spins opposed in all of the V–V pairs at 3.40 Å, none at 6.04 Å, half at 6.78 Å and none at 6.81 Å)", "energy_meV_per_magnetic_atom": -53}, {"order": "spins opposed in all of the V–V pairs at 3.40 Å, all at 6.04 Å, half at 6.78 Å and none at 6.81 Å", "energy_meV_per_magnetic_atom": -47}, {"order": "spins opposed in half of the V–V pairs at 3.40 Å, none at 6.04 Å, 1/4 at 6.78 Å and all at 6.81 Å", "energy_meV_per_magnetic_atom": -25}, {"order": "spins opposed in half of the V–V pairs at 3.40 Å, none at 6.04 Å, 3/4 at 6.78 Å and all at 6.81 Å", "energy_meV_per_magnetic_atom": -17.7}, {"order": "parallel spins", "energy_meV_per_magnetic_atom": 0}]}, "structure": {"cell": {"a": 13.129, "b": 3.4, "c": 6.041, "beta": 115.59}, "sites": [["Nb", "4i", 0.2588, 0, 0.3161], ["V", "2a", 0, 0, 0], ["S", "4i", 0.1046, 0, 0.4435], ["S", "4i", 0.3644, 0, 0.021]], "relaxed_in": "r²SCAN", "starting_structure": "a guess, made by putting other elements into another crystal's structure, and relaxing or resizing it with learned potentials"}, "ground_state": {"method": "r²SCAN", "program": "dft", "energy_above_hull_meV_per_atom": 33}, "notes_on_the_results": {"notes": ["By their coarse meshes of k-points, the list's energies can be several meV off.", "Spins are opposed in all of the V–V pairs at 3.40 Å. The spins form alternating (110) layers, 3.3 Å apart.", "This is the lowest state found from nine collinear starts. The list's distances and energies, per V, are from rougher runs with fewer k-points, on the structure relaxed from parallel spins. With the two compared states relaxed and with the full k-points, this state lies 56 meV per V below parallel spins. The list leaves out further states, from +4.4 up."]}}